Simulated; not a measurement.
{"material": "P2₁3 RuGe(100) on C2/m HgCdO₂(11-1)", "family": "junctions of semiconductors and insulators", "design": {"substrate": "HgCdO2", "film": "RuGe", "fit": 1}, "method": "One abrupt interface between two stoichiometric slabs in vacuum, at 0 K, with the film strained to the substrate. Indices are on the axes of each space group's standard setting. Each crystal was relaxed beforehand in r²SCAN+rVV10 in VASP. The learned potential PET-MAD ranked its faces and endings, and with D3 chose the arrangement, and but for magnetic metals and some other magnets set the film's thinning and inner displacements and each slab's far face, which DFT holds as they are. r²SCAN+rVV10 in our DFT code (PAW, 480 eV, dipole correction) relaxed up to 6 Å on each side of the interface, and the same atoms of each slab alone, for up to three pairs of endings. The values are those of the pair with the highest work of separation less the cost of its two cuts, which is the potential's less what the bare slabs gain in DFT. Band edges are those of the unstrained bulk crystals in HSE06, plus any spin–orbit shift from r²SCAN in VASP, lined up by the atoms' potentials in each slab's middle, and followed to the interface along any field there.", "check_against_measurements": {"summary": "The valence offsets were compared with published measurements on 103 pairs, whatever face was measured, and the conduction offsets on 40, many of them derived from measured gaps. They were 0.91 and 0.93 eV off (root mean square). Half of the valence offsets were within 0.38 eV, but 19 missed by over 1 eV, and the worst by 3.9 eV. Sorted afterwards, those with a face that is said to be made neutral by a partly filled plane, or with a warning of a field, did no better than predicting no change, and those with a gap of over 6 eV were about 1.2 eV off. The work and the dipole are unchecked. About a fifth of the library was added after this comparison: most of its magnets, ordered alloys and semimetals, every crystal of over 24 atoms, and those with Pr, Nd or a noble gas.", "properties": {"valence offset": {"bar": "missed, with a mean error in a change of 0.92 eV, against a bar of 0.35 and 1.76 for predicting no change", "least_change_taken_as_resolved": "0.95 eV"}, "conduction offset": {"bar": "missed, with a mean error in a change of 0.70 eV, against a bar of 0.35 and 1.42 for predicting no change", "least_change_taken_as_resolved": "0.95 eV"}}}, "known_limit": "Our DFT code often warns that a k-mesh, which is shifted off Γ, lacks the crystal's symmetry. For 107 bulk crystals with that warning, the HSE06 gaps were within 0.1 eV of VASP's. Its effect on the slabs is untested.", "warnings": ["Nothing tests how far the two crystals would react in time, or whether this interface could be grown. Other faces, endings or oxygen contents can give very different values."], "caution": "Some of these results are doubtful; see the notes after them.", "substrate": {"formula": "HgCdO2", "space_group": "C2/m", "lattice_lengths_A": [6.019, 3.463, 6.466], "face": "(11-1)", "cells_in_the_ending": 1, "outer_planes_before_relaxing": "O, HgCd at 0.6 Å, O at 1.1 Å, O at 2.8 Å", "on_the_relaxed_bare_face": "each element's outermost atom lies at a depth of 0.0 Å for O, 0.4 Å for Hg and 0.5 Å for Cd", "hse06_gap_eV": 1.85, "r2scan_rvv10_gap_without_spin_orbit_coupling_eV": 0.79, "spin_orbit_coupling_included": true, "bare_ionisation_energy_eV": 6.23, "bare_electron_affinity_eV": 4.38}, "film": {"formula": "RuGe", "space_group": "P2_13", "lattice_lengths_A": [4.843, 4.843, 4.843], "face": "(100)", "cells_in_the_ending": 1, "outer_planes_before_relaxing": "RuGe, RuGe at 1.1 Å, RuGe at 2.5 Å", "on_the_relaxed_bare_face": "each element's outermost atom lies at a depth of 0.0 Å for Ge and 0.1 Å for Ru", "note": "The lattice lengths are the unstrained crystal's, and the bare levels the strained film's.", "hse06_gap_eV": 0.55, "r2scan_rvv10_gap_without_spin_orbit_coupling_eV": 0.19, "spin_orbit_coupling_included": true, "bare_ionisation_energy_eV": 4.92, "bare_electron_affinity_eV": 4.37}, "fit": "2 cells of RuGe(100) on 2 of HgCdO₂(11-1), with [01-1] along [112], in 46.1 Å² and 144 atoms; the film is strained by +2.5% and −4.2% in the plane and +1.2% along its normal", "values": {"valence_offset_eV": 1.47, "conduction_offset_eV": 0.17, "work_of_separation_J_per_m2": 1.36, "shortest_distance_across_A": 1.83, "interface_dipole_eV": 0.16, "alignment": "staggered (type II), with the lower conduction edge in HgCdO₂ and the higher valence edge in RuGe"}, "standard_errors": {"valence_offset_eV": 0.2, "conduction_offset_eV": 0.2, "interface_dipole_eV": 0.2}, "definitions": {"valence_offset_eV": "The film's valence edge less the substrate's.", "conduction_offset_eV": "The film's conduction edge less the substrate's.", "work_of_separation_J_per_m2": "The energy to part the interface into two relaxed slabs, with the film still strained.", "shortest_distance_across_A": "The shortest distance between an atom of the substrate and one of the film.", "interface_dipole_eV": "How far joining raises the film's levels against the substrate's, from where a common vacuum level puts them.", "standard_errors": "Rough allowances for tied endings, a field in a slab, charge in r²SCAN's bands or a semimetal's gap on the k-mesh. They aren't statistical, and leave out the method's own error."}, "search": ["the learned potential PET-MAD, with D3's dispersion, relaxed 32 placings, and has a work of separation of 1.48 J/m² for this one", "HgCdO₂ ends, before relaxing and in one cell of its face, in O, HgCd at 0.6 Å, O at 1.1 Å, O at 2.8 Å", "RuGe ends, before relaxing and in one cell of its face, in RuGe, RuGe at 1.1 Å, RuGe at 2.5 Å", "RuGe is chiral, and the search may have laid it in either hand"], "other_endings": [], "bonding": "shortest distance across 1.83 Å (Ge–O, the film's atom first); contacts within 1.17 times their covalent radii and 0.7 Å of both atoms' shortest: Ge–O 2.2 per nm² at 1.83 Å, Ru–O 4.3 per nm² at 2.21–2.26 Å, Ru–Hg 6.5 per nm² at 2.73–2.86 Å", "structure": {"cell_A": [[-0.345, 6.635, 0.0], [-6.944, 0.0, 0.0], [0.0, 0.0, 60.48]], "symbols": "O Hg Cd O O Hg Cd O O Hg Cd O O Hg Cd O O Hg Cd O O Hg Cd O O Hg Cd O O Hg Cd O O Hg Cd O O Hg Cd O O Hg Cd O O Hg Cd O O Hg Cd O O Hg Cd O O Hg Cd O O Hg Cd O Ru Ge Ge Ru Ru Ge Ge Ru Ru Ge Ge Ru Ru Ge Ge Ru Ru Ge Ge Ru Ru Ge Ge Ru Ru Ge Ge Ru Ru Ge Ge Ru Ru Ge Ge Ru Ru Ge Ge Ru Ru Ge Ge Ru Ru Ge Ge Ru Ru Ge Ge Ru Ru Ge Ge Ru Ru Ge Ge Ru Ru Ge Ge Ru Ru Ge Ge Ru Ru Ge Ge Ru Ru Ge Ge Ru Ru Ge Ge Ru", "substrate_atoms": 64, "positions_from_the_learned_potential_A": [[-1.63, 5.25, 7.43], [-1.43, 0.54, 7.81], [-3.35, 3.95, 7.93], [-1.59, 2.47, 8.24], [-3.34, 4.14, 10.21], [-3.52, 6.04, 10.68], [-1.61, 2.71, 10.6], [-3.35, 1.31, 11.14], [-1.61, 3.07, 12.88], [-1.78, 4.97, 13.44], [-3.34, 1.65, 13.44], [-1.61, 0.24, 14.0], [-3.34, 2.07, 15.71], [-3.51, 3.97, 16.27], [-1.6, 0.66, 16.27], [-3.68, 5.88, 16.84], [-1.59, 1.08, 18.54], [-1.76, 2.98, 19.11], [-3.67, 6.3, 19.11], [-1.93, 4.88, 19.67], [-3.32, 0.08, 21.38], [-3.49, 1.99, 21.94], [-1.93, 5.3, 21.94], [-3.66, 3.89, 22.5], [-1.94, 5.7, 24.22], [-1.75, 0.93, 24.8], [-3.68, 4.25, 24.72], [-1.93, 2.83, 25.35], [-3.69, 4.72, 26.96], [-3.45, 0.01, 27.46], [-1.96, 3.48, 27.49], [-0.35, 2.5, 28.71], [-5.1, 5.25, 7.43], [-4.9, 0.54, 7.81], [-6.82, 3.95, 7.93], [-5.07, 2.47, 8.24], [-6.82, 4.14, 10.21], [-6.99, 6.04, 10.68], [-5.08, 2.71, 10.6], [-6.82, 1.31, 11.14], [-5.08, 3.07, 12.88], [-5.25, 4.97, 13.44], [-6.82, 1.65, 13.44], [-5.08, 0.24, 14.0], [-6.81, 2.07, 15.71], [-6.98, 3.97, 16.27], [-5.07, 0.66, 16.27], [-7.15, 5.88, 16.84], [-5.06, 1.08, 18.54], [-5.23, 2.98, 19.11], [-7.14, 6.3, 19.11], [-5.4, 4.88, 19.67], [-6.79, 0.08, 21.38], [-6.96, 1.99, 21.94], [-5.4, 5.3, 21.94], [-7.13, 3.89, 22.5], [-5.39, 5.69, 24.21], [-5.24, 0.92, 24.82], [-7.13, 4.3, 24.75], [-5.43, 2.8, 25.4], [-7.1, 4.81, 26.96], [-6.9, 6.3, 28.44], [-5.4, 3.34, 27.56], [-3.63, 1.88, 28.26], [-1.12, 6.34, 52.89], [-2.26, 4.2, 53.05], [-2.55, 1.41, 52.33], [-3.91, 5.84, 51.98], [-2.74, 3.37, 50.69], [-1.79, 5.76, 50.59], [-4.65, 5.2, 49.74], [-3.47, 0.83, 49.52], [-1.2, 6.58, 48.32], [-2.2, 4.16, 48.13], [-2.6, 1.41, 47.29], [-3.8, 5.79, 47.08], [-2.78, 3.36, 45.86], [-1.77, 5.79, 45.68], [-4.67, 5.22, 44.84], [-3.47, 0.83, 44.63], [-1.19, 6.59, 43.41], [-2.2, 4.16, 43.23], [-2.6, 1.41, 42.39], [-3.8, 5.79, 42.18], [-2.78, 3.36, 40.96], [-1.77, 5.79, 40.78], [-4.67, 5.22, 39.94], [-3.47, 0.83, 39.73], [-1.19, 6.59, 38.51], [-2.2, 4.16, 38.33], [-2.6, 1.41, 37.49], [-3.8, 5.79, 37.28], [-2.78, 3.36, 36.05], [-1.77, 5.79, 35.88], [-4.66, 5.21, 35.03], [-3.47, 0.84, 34.83], [-1.19, 6.6, 33.6], [-2.21, 4.18, 33.47], [-2.63, 1.43, 32.57], [-3.84, 5.79, 32.49], [-2.77, 3.46, 31.19], [-1.8, 5.73, 30.98], [-4.57, 5.09, 30.21], [-3.33, 0.8, 30.15], [-4.42, 3.03, 52.89], [-5.56, 0.88, 53.05], [-6.19, 4.73, 52.33], [-0.26, 2.52, 51.98], [-6.04, 0.05, 50.69], [-5.09, 2.44, 50.59], [-1.01, 1.88, 49.74], [-7.12, 4.14, 49.52], [-4.5, 3.26, 48.32], [-5.5, 0.84, 48.13], [-6.24, 4.72, 47.29], [-0.15, 2.48, 47.08], [-6.08, 0.04, 45.86], [-5.07, 2.47, 45.68], [-1.02, 1.9, 44.84], [-7.12, 4.15, 44.63], [-4.49, 3.27, 43.41], [-5.5, 0.84, 43.23], [-6.24, 4.72, 42.39], [-0.15, 2.48, 42.18], [-6.08, 0.04, 40.96], [-5.07, 2.47, 40.78], [-1.02, 1.9, 39.94], [-7.12, 4.15, 39.73], [-4.49, 3.27, 38.51], [-5.5, 0.84, 38.33], [-6.24, 4.72, 37.49], [-0.15, 2.48, 37.28], [-6.08, 0.04, 36.05], [-5.07, 2.47, 35.88], [-1.01, 1.9, 35.03], [-7.11, 4.16, 34.8], [-4.5, 3.26, 33.61], [-5.5, 0.86, 33.43], [-6.25, 4.75, 32.55], [-0.17, 2.46, 32.38], [-6.14, 0.1, 31.1], [-5.04, 2.45, 30.96], [-1.07, 1.68, 30.18], [-6.84, 4.09, 30.13]], "relaxed_positions_A": [[-1.63, 5.25, 7.43], [-1.43, 0.54, 7.81], [-3.35, 3.95, 7.93], [-1.59, 2.47, 8.24], [-3.34, 4.14, 10.21], [-3.52, 6.04, 10.68], [-1.61, 2.71, 10.6], [-3.35, 1.31, 11.14], [-1.61, 3.07, 12.88], [-1.78, 4.97, 13.44], [-3.34, 1.65, 13.44], [-1.61, 0.24, 14.0], [-3.34, 2.07, 15.71], [-3.51, 3.97, 16.27], [-1.6, 0.66, 16.27], [-3.68, 5.88, 16.84], [-1.59, 1.08, 18.54], [-1.76, 2.98, 19.11], [-3.67, 6.3, 19.11], [-1.93, 4.88, 19.67], [-3.32, 0.08, 21.38], [-3.49, 1.99, 21.94], [-1.93, 5.3, 21.94], [-3.66, 3.89, 22.5], [-1.93, 5.69, 24.2], [-1.73, 0.94, 24.79], [-3.67, 4.25, 24.72], [-1.9, 2.84, 25.33], [-3.68, 4.7, 26.94], [-3.44, -0.0, 27.44], [-1.96, 3.44, 27.51], [-0.34, 2.44, 28.71], [-5.1, 5.25, 7.43], [-4.9, 0.54, 7.81], [-6.82, 3.95, 7.93], [-5.07, 2.47, 8.24], [-6.82, 4.14, 10.21], [-6.99, 6.04, 10.68], [-5.08, 2.71, 10.6], [-6.82, 1.31, 11.14], [-5.08, 3.07, 12.88], [-5.25, 4.97, 13.44], [-6.82, 1.65, 13.44], [-5.08, 0.24, 14.0], [-6.81, 2.07, 15.71], [-6.98, 3.97, 16.27], [-5.07, 0.66, 16.27], [-7.15, 5.88, 16.84], [-5.06, 1.08, 18.54], [-5.23, 2.98, 19.11], [-7.14, 6.3, 19.11], [-5.4, 4.88, 19.67], [-6.79, 0.08, 21.38], [-6.96, 1.99, 21.94], [-5.4, 5.3, 21.94], [-7.13, 3.89, 22.5], [-5.39, 5.69, 24.2], [-5.24, 0.92, 24.81], [-7.13, 4.31, 24.77], [-5.43, 2.81, 25.37], [-7.1, 4.78, 26.99], [-6.86, 6.34, 28.43], [-5.38, 3.31, 27.55], [-3.62, 1.87, 28.17], [-1.12, 6.38, 52.89], [-2.26, 4.24, 53.04], [-2.55, 1.45, 52.33], [-3.9, 5.88, 51.97], [-2.74, 3.41, 50.69], [-1.79, 5.8, 50.59], [-4.65, 5.24, 49.73], [-3.47, 0.86, 49.52], [-1.2, 6.62, 48.32], [-2.2, 4.2, 48.13], [-2.59, 1.44, 47.29], [-3.79, 5.83, 47.08], [-2.78, 3.39, 45.85], [-1.77, 5.82, 45.68], [-4.66, 5.26, 44.84], [-3.47, 0.87, 44.63], [-1.18, 6.63, 43.4], [-2.2, 4.2, 43.22], [-2.59, 1.44, 42.39], [-3.79, 5.83, 42.18], [-2.78, 3.39, 40.95], [-1.77, 5.82, 40.78], [-4.66, 5.26, 39.94], [-3.47, 0.87, 39.72], [-1.18, 6.63, 38.5], [-2.2, 4.2, 38.32], [-2.59, 1.44, 37.49], [-3.79, 5.83, 37.28], [-2.78, 3.39, 36.05], [-1.77, 5.82, 35.88], [-4.66, 5.26, 35.03], [-3.47, 0.88, 34.86], [-1.2, 6.64, 33.61], [-2.21, 4.22, 33.46], [-2.65, 1.47, 32.59], [-3.85, 5.84, 32.51], [-2.76, 3.52, 31.21], [-1.84, 5.79, 30.88], [-4.54, 5.16, 30.21], [-3.34, 0.84, 30.16], [-4.42, 3.07, 52.89], [-5.56, 0.92, 53.04], [-6.19, 4.77, 52.33], [-0.26, 2.56, 51.97], [-6.04, 0.09, 50.69], [-5.09, 2.48, 50.59], [-1.0, 1.92, 49.73], [-7.11, 4.18, 49.52], [-4.49, 3.3, 48.32], [-5.49, 0.88, 48.13], [-6.24, 4.76, 47.29], [-0.15, 2.52, 47.08], [-6.08, 0.08, 45.85], [-5.07, 2.51, 45.68], [-1.02, 1.94, 44.84], [-7.11, 4.19, 44.63], [-4.48, 3.31, 43.4], [-5.49, 0.88, 43.22], [-6.24, 4.76, 42.39], [-0.15, 2.52, 42.18], [-6.08, 0.08, 40.95], [-5.07, 2.51, 40.78], [-1.02, 1.94, 39.94], [-7.11, 4.19, 39.72], [-4.48, 3.31, 38.5], [-5.49, 0.88, 38.32], [-6.24, 4.76, 37.49], [-0.15, 2.52, 37.28], [-6.08, 0.08, 36.05], [-5.07, 2.51, 35.88], [-1.0, 1.94, 35.03], [-7.11, 4.19, 34.81], [-4.51, 3.28, 33.62], [-5.49, 0.87, 33.41], [-6.25, 4.76, 32.54], [-0.15, 2.49, 32.39], [-6.15, 0.08, 31.11], [-5.04, 2.5, 30.93], [-1.11, 1.77, 30.22], [-6.79, 4.1, 30.07]], "largest_force_eV_per_A": 0.066}, "notes_on_the_results": {"warnings": ["Alone, the slab of RuGe has states deep in its gap, as a face that isn't fully reconstructed does. Its bare levels, the dipole and the work may therefore be far from a real surface's, and so may the line-up where the crystals hardly bond.", "In r²SCAN's narrower gaps the two crystals' bands overlap, so charge that passes between them may make the offsets too small.", "The crystals have begun to react or mix, and the values include that. These atoms have lost at least half of their shortest bonds to their own crystal, and are bonded to the other: 1 O of HgCdO₂ (from Hg to Ge) and 1 Hg of HgCdO₂ (from O to Ru)."]}, "run_times": ["structure search with the learned potential PET-MAD and D3 (144 atoms): 301 s on 16 vCPUs (AMD EPYC).", "r²SCAN+rVV10 potentials and edges of a bulk crystal in our DFT code, 2 runs (4 to 8 atoms): 4 to 8 s each on 16 vCPUs (AMD EPYC).", "HSE06 band edges of a bulk crystal in our DFT code, 2 runs (4 to 8 atoms): 6 to 30 s each on 16 vCPUs (AMD EPYC, Intel Xeon).", "r²SCAN+rVV10 relaxation of a slab in our DFT code, 3 runs (64 to 144 atoms): 72 to 693 s each on 16 vCPUs (AMD EPYC).", "r²SCAN+rVV10 single point of a slab in our DFT code, 3 runs (64 to 144 atoms): 74 to 396 s each on 16 vCPUs (AMD EPYC)."]}